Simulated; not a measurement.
{"subject": "Segregation of Hf to the Σ5 (310)[001] symmetric tilt boundary of Cu (fcc)", "series": ["Guests at the Σ5 (310)[001] symmetric tilt boundary of Cu (fcc), in which the guest changes", "Hf at the grain boundaries of Cu (fcc), in which the boundary changes", "Hf at the Σ5 (310)[001] symmetric tilt boundary of fcc metals, in which the host changes"], "method": "Plane-wave PAW r²SCAN, at a cutoff of 450 eV, with no spin–orbit coupling, zero-point energy or entropy. The periodic cell has 160 sites and one guest for every 0.81 nm² of the boundary, 9.1 Å from its images. Its size is fixed, and its second boundary, whose atoms are held, is 11.6 Å away. The learned potential PET-MAD proposed forms at the boundary from 22 starts. r²SCAN relaxed 7 of those forms, mostly the likeliest to be lowest. The perfect crystal, in a cell of 108 sites, was searched likewise. The starts had the guest both on sites and in holes, and an atom that it replaces goes to the perfect crystal. A guest beside a vacancy wasn't tried, and a large one may lie lower there. Relaxations ran to 0.015 eV/Å, looser than the program's default, on 4 k-points with a Gaussian smearing of 0.25 eV. Each energy is a single point on 32 k-points, at a smearing of 0.15 eV, with a search for lower electronic states, extrapolated to no smearing. In those the program solves a few k-points and interpolates to the rest, which isn't its default, and the search's trials take a coarser mesh. The other cells' meshes are about as dense. The other methods are such single points on r²SCAN's lowest structures, scaled to their own volume of Cu: PBEsol (360 eV, lengths × 0.9964) and RPBE (360 eV, lengths × 1.0269). Neighbours are an element's atoms up to 1.25 times as far as its nearest. A segregation energy is a form's energy less that of the guest's lowest form in the perfect crystal, so a negative one means that the boundary binds it. Whether the guest would dissolve or precipitate isn't tested.", "known_errors": "In our tests on 14 cases in metals, twice the area moved the lowest segregation energy by 0.04 eV on average (6% of the mean size, and at most 0.20 eV), and the change in the work of separation by 0.05 eV on average (5% of the mean size, and at most 0.39 eV). Harder searches on other potentials found a form over 0.05 eV lower, in the bulk or at the boundary, in none of 40 random cases, and on the faces in 1 of 40.", "lab_check": "This sort missed its lab check, of segregation energies in metals. Differences between guests' enthalpies in one metal were off by 0.43 eV, or 139% of their measured size. The median of three of our higher-energy boundaries stood for a polycrystal. Ours is the lowest site's energy at 0 K, while a measurement is made hot, and averages over many sites.", "clean_boundary": {"method": "r²SCAN", "crystal": "fcc", "sigma": 5, "disorientation_deg": 36.87, "energy_J_m2": 0.972, "excess_volume_A": 0.33, "work_of_separation_J_m2": 2.82, "roomiest_hole_radius_A": 2.03, "roomiest_hole_radius_in_the_bulk_A": 1.79, "repeat_in_coincidence_cells": 1, "found_by": "A search of 1,189 trials on interatomic potentials, ranked by the learned PET-MAD, varied the grains' slide, the boundary's number of atoms and its repeat, at the crystal's composition. r²SCAN relaxed the lowest candidates, and this is the lowest of those that ended soundly, or the simplest that ties with it."}, "in_the_perfect_crystal": [{"form": "in place of Cu", "r²SCAN": {"site_without_the_guest": {"neighbours": "12 Cu at a mean 2.53 Å", "Voronoi_volume_A3": 11.4}, "guest_to_neighbours_A": {"Cu": [2.62, 2.62, 2.62, 2.62, 2.62, 2.62, 2.62, 2.62, 2.62, 2.62, 2.62, 2.62]}, "guest_Voronoi_volume_A3": 12.7, "largest_move_of_the_host_A": 0.09, "guest_Bader_charge_e": 1.55}}], "at_the_boundary": [{"form": "in place of Cu, on the plane (the roomiest site)", "such_places_per_nm2": 4.95, "r²SCAN": {"site_without_the_guest": {"neighbours": "14 Cu at a mean 2.75 Å", "Voronoi_volume_A3": 14.1}, "guest_to_neighbours_A": {"Cu": [2.71, 2.71, 2.73, 2.73, 2.73, 2.73, 2.84, 2.85, 2.85, 2.85, 2.88, 2.88, 2.88, 2.88]}, "guest_Voronoi_volume_A3": 15.1, "largest_move_of_the_host_A": 0.12, "guest_Bader_charge_e": 1.71, "segregation_energy_eV": -1.52}}, {"form": "in place of Cu, 1.6 Å from the plane", "such_places_per_nm2": 9.89, "r²SCAN": {"site_without_the_guest": {"neighbours": "11 Cu at a mean 2.54 Å", "Voronoi_volume_A3": 12.2}, "guest_off_that_site_A": 0.52, "guest_to_neighbours_A": {"Cu": [2.65, 2.65, 2.69, 2.69, 2.76, 2.79, 2.79, 2.81, 2.81, 2.82, 2.91, 2.92, 2.96, 3.04, 3.3]}, "guest_Voronoi_volume_A3": 15.0, "largest_move_of_the_host_A": 0.58, "guest_Bader_charge_e": 1.7, "segregation_energy_eV": -0.66}}, {"form": "on a site of Cu, whose atom it has pushed into a hole, 1.6 Å from the plane", "such_places_per_nm2": 9.89, "r²SCAN": {"site_without_the_guest": {"neighbours": "11 Cu at a mean 2.54 Å", "Voronoi_volume_A3": 12.2}, "guest_off_that_site_A": 0.53, "guest_to_neighbours_A": {"Cu": [2.64, 2.67, 2.68, 2.7, 2.74, 2.77, 2.78, 2.82, 2.83, 2.85, 2.93, 2.95, 2.99, 3.17, 3.21]}, "guest_Voronoi_volume_A3": 15.1, "largest_move_of_the_host_but_for_the_pushed_atom_A": 1.42, "guest_Bader_charge_e": 1.7, "segregation_energy_eV": -0.53}}, {"form": "in place of Cu, 2.1 Å from the plane", "such_places_per_nm2": 9.89, "r²SCAN": {"site_without_the_guest": {"neighbours": "12 Cu at a mean 2.56 Å", "Voronoi_volume_A3": 11.8}, "guest_to_neighbours_A": {"Cu": [2.53, 2.57, 2.63, 2.64, 2.66, 2.66, 2.67, 2.67, 2.71, 2.73, 2.84, 2.84]}, "guest_Voronoi_volume_A3": 13.6, "largest_move_of_the_host_A": 0.23, "guest_Bader_charge_e": 1.58, "segregation_energy_eV": -0.37}}, {"form": "in place of Cu, 2.7 Å from the plane", "such_places_per_nm2": 9.89, "r²SCAN": {"site_without_the_guest": {"neighbours": "12 Cu at a mean 2.55 Å", "Voronoi_volume_A3": 11.6}, "guest_to_neighbours_A": {"Cu": [2.56, 2.56, 2.59, 2.59, 2.62, 2.64, 2.66, 2.67, 2.67, 2.67, 2.72, 2.86]}, "guest_Voronoi_volume_A3": 13.2, "largest_move_of_the_host_A": 0.22, "guest_Bader_charge_e": 1.55, "segregation_energy_eV": -0.24}}, {"form": "in place of Cu, 3.3 Å from the plane", "such_places_per_nm2": 9.89, "r²SCAN": {"site_without_the_guest": {"neighbours": "12 Cu at a mean 2.53 Å", "Voronoi_volume_A3": 11.4}, "guest_to_neighbours_A": {"Cu": [2.57, 2.61, 2.61, 2.63, 2.63, 2.63, 2.64, 2.64, 2.65, 2.65, 2.65, 2.65]}, "guest_Voronoi_volume_A3": 12.9, "largest_move_of_the_host_A": 0.21, "guest_Bader_charge_e": 1.56, "segregation_energy_eV": 0.0}}, {"form": "in place of Cu, on the plane (the tightest site)", "such_places_per_nm2": 4.95, "r²SCAN": {"site_without_the_guest": {"neighbours": "10 Cu at a mean 2.47 Å", "Voronoi_volume_A3": 11.4}, "guest_off_that_site_A": 0.42, "guest_to_neighbours_A": {"Cu": [2.55, 2.55, 2.57, 2.57, 2.64, 2.68, 2.68, 2.73, 2.81, 2.82, 3.07, 3.18]}, "guest_Voronoi_volume_A3": 14.1, "largest_move_of_the_host_A": 0.53, "guest_Bader_charge_e": 1.54, "segregation_energy_eV": 0.26}}], "lowest_form": {"segregation_energy_eV": {"r²SCAN": -1.52, "PBEsol": -1.52, "RPBE": -1.25}, "agreement": "The methods agree on the sign. In r²SCAN, PBEsol and RPBE the boundary binds the guest. They span 0.27 eV, or 18% of the largest."}, "cohesion": {"method": "The cell is parted at the weakest cut that was found for the clean boundary (others may be as weak) by 13 Å of vacuum, with a dipole correction, and relaxed. The change in the work of separation is the guest's energy on the faces less that in its lowest form at the boundary (Rice and Wang's measure), so a positive one strengthens it and a negative one embrittles it. This is ideal brittle parting, with no plasticity, and it matters only as far as the guest gathers there. r²SCAN relaxed 4 of the potential's forms on the faces.", "lab_check": "This sort passed its lab check, of the sign of a guest's effect on cohesion in metals. Most of those measurements are loose, and the size of the change is unchecked.", "with_the_guest_in_its_lowest_form_on_or_just_under_either_face": {"form": "in place of Cu, 0.6 Å beneath the outermost plane of a face, though open to the vacuum", "r²SCAN": {"site_without_the_guest": {"neighbours": "9 Cu at a mean 2.52 Å"}, "guest_off_that_site_A": 0.34, "guest_to_neighbours_A": {"Cu": [2.63, 2.64, 2.66, 2.66, 2.7, 2.72, 2.73, 2.73, 2.84]}, "largest_move_of_the_host_A": 0.32, "guest_Bader_charge_e": 1.55, "change_in_work_function_eV": -0.04, "segregation_energy_eV": -0.28}, "change_in_work_of_separation_eV_per_guest": {"r²SCAN": 1.23, "PBEsol": 1.24, "RPBE": 1.25}, "at_this_coverage": {"r²SCAN": {"J_m2": 0.24, "percent_of_the_clean_work": 8.6}}, "agreement": "The methods agree on the sign. In r²SCAN, PBEsol and RPBE it raises the work of separation of the boundary. They span 0.02 eV, or 2% of the largest."}, "with_the_guest_left_where_that_cut_finds_it": {"form": "in place of Cu, 0.2 Å beneath the outermost plane of a face", "r²SCAN": {"site_without_the_guest": {"neighbours": "8 Cu at a mean 2.49 Å"}, "guest_off_that_site_A": 0.36, "guest_to_neighbours_A": {"Cu": [2.61, 2.61, 2.67, 2.67, 2.68, 2.7, 2.7, 2.76]}, "largest_move_of_the_host_A": 0.16, "guest_Bader_charge_e": 1.48, "change_in_work_function_eV": -0.21, "segregation_energy_eV": 0.01}, "change_in_work_of_separation_eV_per_guest": {"r²SCAN": 1.53, "PBEsol": 1.52, "RPBE": 1.55}, "at_this_coverage": {"r²SCAN": {"J_m2": 0.3, "percent_of_the_clean_work": 10.8}}, "agreement": "The methods agree on the sign. In r²SCAN, PBEsol and RPBE it raises the work of this parting, which isn't the easiest. They span 0.03 eV, or 2% of the largest."}}, "structure": {"about": "The lowest form at the boundary, relaxed in r²SCAN, in Å, from the guest outwards. The boundary is normal to z.", "cell": [[7.151, 5.654, 0.0], [-7.151, 5.654, 0.0], [0.0, 0.0, 23.268]], "atoms": "Hf 0.00 0.00 0.00; Cu -1.85 -1.98 0.00; Cu 1.85 -1.98 0.00; Cu 1.88 1.59 -1.17; Cu 1.88 1.59 1.17; Cu -1.88 1.59 -1.17; Cu -1.88 1.59 1.17; Cu 1.79 -0.68 2.10; Cu 1.79 -0.68 -2.11; Cu -1.79 -0.68 2.11; Cu -1.80 -0.68 -2.11; Cu 0.00 -2.43 1.55; Cu 0.00 -2.43 -1.55; Cu 0.00 1.00 -2.71; Cu 0.00 1.00 2.71; Cu 3.51 -0.05 -0.01; Cu -3.51 -0.05 0.00; Cu 0.00 3.24 -1.52; Cu 0.00 3.24 1.52; Cu 0.00 -1.27 3.82; Cu 0.00 -1.27 -3.82; Cu 1.85 3.80 0.00; Cu -1.85 3.80 0.00; Cu 3.55 -2.37 1.63; Cu -3.56 -2.37 1.63; Cu 3.55 -2.37 -1.64; Cu -3.56 -2.37 -1.63; Cu 3.59 0.96 2.75; Cu 3.59 0.96 -2.76; Cu -3.59 0.96 2.75; Cu -3.60 0.96 -2.76; Cu 1.78 2.71 -3.32; Cu 1.78 2.71 3.32; Cu -1.79 2.71 -3.32; Cu -1.79 2.71 3.32; Cu -1.81 -4.16 -1.16; Cu 1.80 -4.17 -1.16; Cu -1.81 -4.17 1.15; Cu 1.81 -4.17 1.15; Cu 1.78 0.42 4.40; Cu 1.77 -2.96 3.30; Cu 1.78 0.42 -4.41; Cu -1.79 0.42 4.41; Cu 1.77 -2.96 -3.30; Cu -1.79 0.42 -4.41; Cu -1.78 -2.96 3.30; Cu -1.78 -2.96 -3.30; Cu 3.57 -1.28 3.87; Cu 3.57 -1.28 -3.87; Cu -3.58 -1.28 3.87; Cu -3.58 -1.28 -3.87; Cu 0.00 2.11 5.00; Cu -0.01 2.11 -5.00; Cu 0.00 -4.71 2.72; Cu 0.00 -4.71 -2.72; Cu -0.01 5.58 0.00; Cu 0.00 4.36 3.84; Cu 0.00 4.36 -3.84; Cu 5.37 -0.71 -2.13; Cu 5.37 -0.72 2.13; Cu -5.37 -0.72 2.13; Cu -5.38 -0.72 -2.13; Cu 0.00 -0.15 6.10; Cu -0.01 -0.15 -6.10; Cu 1.78 -1.84 5.55; Cu 1.78 -1.84 -5.55; Cu 0.00 -3.54 4.98; Cu -0.01 -3.54 -4.98; Cu -1.78 -1.84 5.55; Cu -1.79 -1.84 -5.55; Cu 3.58 2.12 4.99; Cu 3.58 2.12 -4.99; Cu -3.58 2.12 4.99; Cu -3.59 2.12 -4.99; Cu 5.37 0.41 4.41; Cu 5.37 0.41 -4.42; Cu -5.38 0.41 4.41; Cu -5.38 0.41 -4.42; Cu 1.78 3.81 -5.57; Cu 1.78 3.81 5.57; Cu -1.79 3.81 -5.57; Cu -1.78 3.81 5.57; Cu 3.57 -0.15 6.11; Cu 1.78 1.55 6.67; Cu 3.57 -0.15 -6.11; Cu -1.79 1.55 6.67; Cu 1.78 1.55 -6.67; Cu -3.58 -0.15 6.11; Cu -1.80 1.55 -6.67; Cu -3.58 -0.15 -6.11; Cu -0.01 -2.40 7.25; Cu -0.01 -2.41 -7.25; Cu -0.01 3.25 7.27; Cu -0.01 3.25 -7.27; Cu 1.78 -4.10 6.67; Cu 1.78 -4.10 -6.67; Cu -1.79 -4.10 6.67; Cu -1.79 -4.10 -6.67; Cu 1.78 -0.71 7.81; Cu 1.78 -0.71 -7.81; Cu -1.79 -0.71 -7.81; Cu -1.79 -0.71 7.81; Cu 0.00 5.50 6.11; Cu -0.01 5.50 -6.11; Cu -0.01 0.96 8.35; Cu -0.01 0.96 -8.35; Cu 3.57 -2.40 -7.25; Cu 3.57 -2.40 7.25; Cu -3.58 -2.40 7.25; Cu -3.58 -2.40 -7.25; Cu 3.57 0.96 8.35; Cu 3.57 0.96 -8.35; Cu -3.58 0.96 8.35; Cu -3.58 0.96 -8.35; Cu 5.36 -0.71 -7.81; Cu 5.36 -0.71 7.81; Cu 1.78 2.70 8.93; Cu 1.78 2.70 -8.94; Cu -1.80 2.70 8.93; Cu -1.80 2.70 -8.93; Cu -5.37 -0.71 7.81; Cu -5.37 -0.71 -7.81; Cu 1.78 -2.95 -8.93; Cu 1.78 -2.95 8.94; Cu -0.01 -4.69 8.35; Cu -1.79 -2.95 -8.93; Cu -0.01 -4.69 -8.35; Cu -1.79 -2.95 8.94; Cu -0.01 -1.29 9.54; Cu -0.01 -1.29 -9.54; Cu 1.78 0.41 10.07; Cu 1.78 0.41 -10.07; Cu -1.79 0.41 10.07; Cu -1.79 0.41 -10.07; Cu 3.57 -1.29 9.54; Cu 3.57 -1.29 -9.54; Cu -3.58 -1.29 9.54; Cu -3.58 -1.29 -9.54; Cu -0.01 4.37 9.54; Cu -0.01 4.37 -9.54; Cu -0.01 2.14 10.49; Cu -0.01 2.14 -10.49; Cu -0.01 -3.51 10.49; Cu -0.01 -3.51 -10.49; Cu 3.57 2.14 10.49; Cu 3.57 2.14 -10.49; Cu -3.58 2.14 10.49; Cu -3.58 2.14 -10.49; Cu 5.36 0.41 10.07; Cu 5.36 0.41 -10.07; Cu -5.37 0.41 10.07; Cu -5.37 0.41 -10.07; Cu -0.01 -0.10 -11.63; Cu 1.78 -1.93 -11.63; Cu -1.79 -1.93 -11.63; Cu 3.57 -0.10 -11.63; Cu -3.58 -0.10 -11.63; Cu 1.78 3.72 -11.63; Cu -1.79 3.72 -11.63; Cu -0.01 5.56 -11.63"}, "run_times": ["relaxations with the learned potential PET-MAD, which propose the guest's sites, 3 runs (108 to 160 atoms): 149 to 367 s each on 16 vCPUs (AMD EPYC, Intel Xeon).", "r²SCAN relaxation, 16 runs (108 to 161 atoms): 95 to 1,456 s each on 8 vCPUs (AMD EPYC, Intel Xeon).", "r²SCAN single point, with a search for lower electronic states, in the DFT code, 9 runs (108 to 161 atoms): 354 to 3,625 s each on 16 vCPUs (AMD EPYC, Intel Xeon).", "PBEsol stresses of the perfect crystal, for its lattice, in the DFT code (1 atoms): 4 s on 16 vCPUs (AMD EPYC).", "PBEsol single point, with a search for lower electronic states, in the DFT code, 2 runs (108 atoms): 319 to 336 s each on 8 vCPUs (AMD EPYC).", "RPBE stresses of the perfect crystal, for its lattice, in the DFT code (1 atoms): 5 s on 16 vCPUs (AMD EPYC).", "RPBE single point, with a search for lower electronic states, in the DFT code, 2 runs (108 atoms): 373 to 466 s each on 8 vCPUs (AMD EPYC).", "r²SCAN single point, with a search for lower electronic states, in the DFT code, 2 runs (160 atoms): 67 to 87 s each on one H200.", "PBEsol single point, with a search for lower electronic states, in the DFT code, 4 runs (160 atoms): 26 to 33 s each on one H100.", "RPBE single point, with a search for lower electronic states, in the DFT code, 3 runs (160 atoms): 32 to 36 s each on one H100.", "RPBE single point, with a search for lower electronic states, in the DFT code (160 atoms): 26 s on one H200.", "r²SCAN relaxation (160 atoms): 147 s on 16 vCPUs (AMD EPYC).", "r²SCAN relaxation, 5 runs (160 atoms): 11 to 18 s each on one H100.", "r²SCAN single point, with a search for lower electronic states, in the DFT code, 3 runs (160 atoms): 72 to 78 s each on one H100.", "PBEsol single point, with a search for lower electronic states, in the DFT code (160 atoms): 970 s on 16 vCPUs (AMD EPYC).", "RPBE single point, with a search for lower electronic states, in the DFT code (160 atoms): 917 s on 16 vCPUs (AMD EPYC)."]}